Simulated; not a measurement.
{"material": "Pm-3m Ca₃SnO(110) on P4₂/mmc PtS(101)", "family": "junctions of semiconductors and insulators", "design": {"substrate": "PtS", "film": "Ca3SnO", "fit": 1}, "method": "One abrupt interface between two stoichiometric slabs in vacuum, at 0 K, with the film strained to the substrate. Indices are on the axes of each space group's standard setting. Each crystal was relaxed beforehand in r²SCAN+rVV10 in VASP. The learned potential PET-MAD ranked its faces and endings, and with D3 chose the arrangement, and but for magnetic metals and some other magnets set the film's thinning and inner displacements and each slab's far face, which DFT holds as they are. r²SCAN+rVV10 in our DFT code (PAW, 480 eV, dipole correction) relaxed up to 6 Å on each side of the interface, and the same atoms of each slab alone, for up to three pairs of endings. The values are those of the pair with the highest work of separation less the cost of its two cuts, which is the potential's less what the bare slabs gain in DFT. Band edges are those of the unstrained bulk crystals in HSE06, plus any spin–orbit shift from r²SCAN in VASP, lined up by the atoms' potentials in each slab's middle, and followed to the interface along any field there.", "check_against_measurements": {"summary": "The valence offsets were compared with published measurements on 103 pairs, whatever face was measured, and the conduction offsets on 40, many of them derived from measured gaps. They were 0.91 and 0.93 eV off (root mean square). Half of the valence offsets were within 0.38 eV, but 19 missed by over 1 eV, and the worst by 3.9 eV. Sorted afterwards, those with a face that is said to be made neutral by a partly filled plane, or with a warning of a field, did no better than predicting no change, and those with a gap of over 6 eV were about 1.2 eV off. The work and the dipole are unchecked. About a fifth of the library was added after this comparison: most of its magnets, ordered alloys and semimetals, every crystal of over 24 atoms, and those with Pr, Nd or a noble gas.", "properties": {"valence offset": {"bar": "missed, with a mean error in a change of 0.92 eV, against a bar of 0.35 and 1.76 for predicting no change", "least_change_taken_as_resolved": "0.95 eV"}, "conduction offset": {"bar": "missed, with a mean error in a change of 0.70 eV, against a bar of 0.35 and 1.42 for predicting no change", "least_change_taken_as_resolved": "0.95 eV"}}}, "warnings": ["Nothing tests how far the two crystals would react in time, or whether this interface could be grown. Other faces, endings or oxygen contents can give very different values."], "caution": "Some of these results are doubtful; see the notes after them.", "substrate": {"formula": "PtS", "space_group": "P4_2/mmc", "lattice_lengths_A": [3.476, 3.476, 6.121], "face": "(101)", "cells_in_the_ending": 1, "outer_planes_before_relaxing": "S, Pt₂ at 0.8 Å, S at 1.5 Å", "on_the_relaxed_bare_face": "each element's outermost atom lies at a depth of 0.0 Å for S and 0.8 Å for Pt", "hse06_gap_eV": 1.57, "r2scan_rvv10_gap_without_spin_orbit_coupling_eV": 0.8, "spin_orbit_coupling_included": true, "bare_ionisation_energy_eV": 6.04, "bare_electron_affinity_eV": 4.47}, "film": {"formula": "Ca3SnO", "space_group": "Pm-3m", "lattice_lengths_A": [4.809, 4.809, 4.809], "face": "(110)", "cells_in_the_ending": 1, "outer_planes_before_relaxing": "Ca, CaSnO at 1.7 Å (the cut goes through a plane of Ca₂, and leaves it partly filled, with Ca)", "on_the_relaxed_bare_face": "each element's outermost atom lies at a depth of 0.0 Å for Ca, 1.3 Å for O and 1.4 Å for Sn", "note": "The lattice lengths are the unstrained crystal's, and the bare levels the strained film's.", "hse06_gap_eV": 0.24, "r2scan_rvv10_gap_without_spin_orbit_coupling_eV": 0.12, "spin_orbit_coupling_included": true, "bare_ionisation_energy_eV": 1.85, "bare_electron_affinity_eV": 1.6}, "fit": "3 cells of Ca₃SnO(110) on 4 of PtS(101), with [1-10] along [010], in 97.9 Å² and 233 atoms; the film is strained by +2.2% and −2.4% in the plane and +0.4% along its normal", "values": {"valence_offset_eV": 1.08, "conduction_offset_eV": -0.25, "work_of_separation_J_per_m2": 1.68, "shortest_distance_across_A": 2.7, "interface_dipole_eV": -3.11, "alignment": "straddling (type I), with the lower conduction edge in Ca₃SnO and the higher valence edge in Ca₃SnO"}, "standard_errors": {"valence_offset_eV": 0.2, "conduction_offset_eV": 0.2, "interface_dipole_eV": 0.2}, "definitions": {"valence_offset_eV": "The film's valence edge less the substrate's.", "conduction_offset_eV": "The film's conduction edge less the substrate's.", "work_of_separation_J_per_m2": "The energy to part the interface into two relaxed slabs, with the film still strained.", "shortest_distance_across_A": "The shortest distance between an atom of the substrate and one of the film.", "interface_dipole_eV": "How far joining raises the film's levels against the substrate's, from where a common vacuum level puts them.", "standard_errors": "Rough allowances for tied endings, a field in a slab, charge in r²SCAN's bands or a semimetal's gap on the k-mesh. They aren't statistical, and leave out the method's own error."}, "search": ["the learned potential PET-MAD, with D3's dispersion, relaxed 32 placings, and has a work of separation of 1.90 J/m² for this one", "PtS ends, before relaxing and in one cell of its face, in S, Pt₂ at 0.8 Å, S at 1.5 Å", "Ca₃SnO ends, before relaxing and in one cell of its face, in Ca, CaSnO at 1.7 Å (the cut goes through a plane of Ca₂, and leaves it partly filled, with Ca)"], "other_endings": [], "bonding": "shortest distance across 2.70 Å (Sn–S, the film's atom first); contacts within 1.17 times their covalent radii and 0.7 Å of both atoms' shortest: Sn–S 1.0 per nm² at 2.70 Å, Ca–S 10.2 per nm² at 2.71–3.19 Å, Ca–Pt 11.2 per nm² at 2.81–3.26 Å, Sn–Pt 1.0 per nm² at 2.82 Å", "structure": {"cell_A": [[6.953, 0.0, 0.0], [0.0, 14.079, 0.0], [0.0, 0.0, 60.48]], "symbols": "S Pt Pt S S Pt Pt S S Pt Pt S S Pt Pt S S Pt Pt S S Pt Pt S S Pt Pt S S Pt Pt S S Pt Pt S S Pt Pt S S Pt Pt S S Pt Pt S S Pt Pt S S Pt Pt S S Pt Pt S S Pt Pt S S Pt Pt S S Pt Pt S S Pt Pt S S Pt Pt S S Pt Pt S S Pt Pt S S Pt Pt S S Pt Pt S S Pt Pt S S Pt Pt S S Pt Pt S S Pt Pt S S Pt Pt S S Pt Pt S S Pt Pt S S Pt Pt S Ca Ca Sn O Ca Ca Ca Sn O Ca Ca Ca Sn O Ca Ca Ca Sn O Ca Ca Ca Sn O Ca Ca Ca Sn O Ca Ca Ca Sn O Ca Ca Ca Sn O Ca Ca Ca Sn O Ca Ca Ca Sn O Ca Ca Ca Sn O Ca Ca Ca Sn O Ca Ca Ca Sn O Ca Ca Ca Sn O Ca Ca Ca Sn O Ca Ca Ca Sn O Ca Ca Ca Sn O Ca Ca Ca Sn O Ca Ca Ca Sn O Ca Ca Ca Sn O Ca Ca Ca Sn O Ca", "substrate_atoms": 128, "positions_from_the_learned_potential_A": [[6.95, 3.45, 6.63], [1.74, 2.14, 7.43], [0.0, 5.55, 7.44], [0.0, 0.76, 8.09], [0.0, 5.12, 9.65], [1.74, 3.78, 10.36], [0.0, 0.27, 10.36], [0.0, 2.45, 11.12], [0.0, 6.83, 12.63], [1.74, 5.5, 13.38], [0.0, 1.98, 13.38], [0.0, 4.16, 14.14], [0.0, 1.5, 15.65], [1.74, 0.17, 16.41], [0.0, 3.69, 16.41], [0.0, 5.88, 17.16], [0.0, 3.22, 18.67], [1.74, 1.89, 19.43], [0.0, 5.41, 19.43], [0.0, 0.56, 20.18], [0.0, 4.94, 21.7], [1.74, 3.61, 22.45], [0.0, 0.09, 22.45], [0.0, 2.28, 23.21], [0.02, 6.63, 24.71], [1.76, 5.31, 25.45], [6.95, 1.84, 25.5], [0.03, 4.0, 26.32], [6.94, 1.34, 27.78], [1.68, 13.96, 28.36], [0.12, 3.54, 28.7], [0.0, 5.69, 29.41], [6.95, 10.49, 6.63], [1.74, 9.18, 7.43], [0.0, 12.59, 7.44], [0.0, 7.8, 8.09], [0.0, 12.16, 9.65], [1.74, 10.82, 10.36], [0.0, 7.31, 10.36], [0.0, 9.49, 11.12], [0.0, 13.87, 12.63], [1.74, 12.53, 13.38], [0.0, 9.01, 13.38], [0.0, 11.2, 14.14], [0.0, 8.54, 15.65], [1.74, 7.21, 16.41], [0.0, 10.73, 16.41], [0.0, 12.92, 17.16], [0.0, 10.26, 18.67], [1.74, 8.93, 19.43], [0.0, 12.45, 19.43], [0.0, 7.6, 20.18], [0.0, 11.98, 21.7], [1.74, 10.65, 22.45], [0.0, 7.13, 22.45], [0.0, 9.31, 23.21], [6.93, 13.72, 24.72], [1.71, 12.35, 25.43], [6.95, 8.81, 25.46], [6.93, 11.01, 26.16], [6.92, 8.24, 27.71], [1.73, 6.92, 28.45], [6.82, 10.39, 28.45], [6.88, 12.62, 29.1], [3.48, 3.45, 6.63], [5.21, 2.14, 7.43], [3.48, 5.55, 7.44], [3.48, 0.76, 8.09], [3.48, 5.12, 9.65], [5.22, 3.78, 10.36], [3.48, 0.27, 10.36], [3.48, 2.45, 11.12], [3.48, 6.83, 12.63], [5.21, 5.5, 13.38], [3.48, 1.98, 13.38], [3.48, 4.16, 14.14], [3.48, 1.5, 15.65], [5.21, 0.17, 16.41], [3.48, 3.69, 16.41], [3.48, 5.88, 17.16], [3.48, 3.22, 18.67], [5.21, 1.89, 19.43], [3.48, 5.41, 19.43], [3.48, 0.56, 20.18], [3.48, 4.94, 21.7], [5.21, 3.61, 22.45], [3.48, 0.09, 22.45], [3.48, 2.28, 23.21], [3.5, 6.62, 24.7], [5.24, 5.32, 25.48], [3.46, 1.8, 25.45], [3.5, 3.98, 26.15], [3.38, 1.28, 27.71], [5.16, 13.97, 28.26], [3.28, 3.43, 28.5], [3.45, 5.55, 29.22], [3.48, 10.49, 6.63], [5.21, 9.18, 7.43], [3.48, 12.59, 7.44], [3.48, 7.8, 8.09], [3.48, 12.16, 9.65], [5.22, 10.82, 10.36], [3.48, 7.31, 10.36], [3.48, 9.49, 11.12], [3.48, 13.87, 12.63], [5.21, 12.53, 13.38], [3.48, 9.01, 13.38], [3.48, 11.2, 14.14], [3.48, 8.54, 15.65], [5.21, 7.21, 16.41], [3.48, 10.73, 16.41], [3.48, 12.92, 17.16], [3.48, 10.26, 18.67], [5.21, 8.93, 19.43], [3.48, 12.45, 19.43], [3.48, 7.6, 20.18], [3.48, 11.98, 21.7], [5.21, 10.65, 22.45], [3.48, 7.13, 22.45], [3.48, 9.31, 23.21], [3.45, 13.69, 24.7], [5.19, 12.36, 25.43], [3.47, 8.82, 25.44], [3.45, 11.01, 26.13], [3.48, 8.24, 27.69], [5.21, 6.83, 28.36], [3.53, 10.36, 28.5], [3.44, 12.63, 29.08], [5.5, 1.98, 53.85], [3.3, 13.71, 52.55], [6.83, 13.71, 52.42], [3.63, 1.97, 52.49], [1.58, 1.97, 50.97], [5.06, 1.97, 50.66], [6.9, 13.71, 49.08], [3.34, 13.71, 49.07], [6.86, 1.97, 49.04], [5.12, 1.97, 47.39], [1.65, 1.97, 47.39], [3.39, 13.71, 45.68], [6.86, 13.71, 45.68], [3.39, 1.97, 45.68], [1.65, 1.97, 43.97], [5.12, 1.97, 43.97], [6.86, 13.71, 42.27], [3.39, 13.71, 42.27], [6.86, 1.97, 42.27], [5.12, 1.97, 40.56], [1.65, 1.97, 40.56], [3.39, 13.71, 38.85], [6.86, 13.71, 38.85], [3.39, 1.97, 38.85], [1.65, 1.97, 37.15], [5.12, 1.97, 37.15], [6.88, 13.71, 35.44], [3.37, 13.73, 35.48], [6.88, 2.02, 35.42], [5.09, 1.99, 33.7], [1.72, 2.01, 33.57], [3.22, 13.77, 31.88], [6.78, 13.68, 32.24], [3.55, 1.95, 32.08], [5.05, 1.97, 30.23], [5.5, 6.67, 53.85], [3.3, 4.32, 52.55], [6.83, 4.32, 52.42], [3.63, 6.67, 52.49], [1.58, 6.67, 50.97], [5.06, 6.67, 50.66], [6.9, 4.32, 49.08], [3.34, 4.32, 49.07], [6.86, 6.67, 49.04], [5.12, 6.67, 47.39], [1.65, 6.67, 47.39], [3.39, 4.32, 45.68], [6.86, 4.32, 45.68], [3.39, 6.67, 45.68], [1.65, 6.67, 43.97], [5.12, 6.67, 43.97], [6.86, 4.32, 42.27], [3.39, 4.32, 42.27], [6.86, 6.67, 42.27], [5.12, 6.67, 40.56], [1.65, 6.67, 40.56], [3.39, 4.32, 38.85], [6.86, 4.32, 38.85], [3.39, 6.67, 38.85], [1.65, 6.67, 37.15], [5.12, 6.67, 37.15], [6.9, 4.34, 35.45], [3.39, 4.31, 35.46], [6.86, 6.65, 35.46], [5.06, 6.72, 33.68], [1.68, 6.79, 33.58], [3.3, 4.35, 31.66], [6.94, 4.12, 31.57], [3.4, 6.48, 32.34], [3.65, 7.89, 30.71], [5.5, 11.36, 53.85], [3.3, 9.01, 52.55], [6.83, 9.02, 52.42], [3.63, 11.36, 52.49], [1.58, 11.36, 50.97], [5.06, 11.36, 50.66], [6.9, 9.01, 49.08], [3.34, 9.01, 49.07], [6.86, 11.36, 49.04], [5.12, 11.36, 47.39], [1.65, 11.36, 47.39], [3.39, 9.01, 45.68], [6.86, 9.01, 45.68], [3.39, 11.36, 45.68], [1.65, 11.36, 43.97], [5.12, 11.36, 43.97], [6.86, 9.01, 42.27], [3.39, 9.01, 42.27], [6.86, 11.36, 42.27], [5.12, 11.36, 40.56], [1.65, 11.36, 40.56], [3.39, 9.01, 38.85], [6.86, 9.01, 38.85], [3.39, 11.36, 38.85], [1.65, 11.36, 37.15], [5.12, 11.36, 37.15], [6.85, 8.99, 35.48], [3.37, 9.0, 35.57], [6.84, 11.34, 35.53], [4.95, 11.27, 33.83], [1.64, 11.24, 33.76], [1.73, 11.02, 30.59], [6.78, 8.94, 32.01], [3.32, 11.51, 32.2], [5.1, 11.24, 30.74]], "relaxed_positions_A": [[6.95, 3.45, 6.63], [1.74, 2.14, 7.43], [0.0, 5.55, 7.44], [0.0, 0.76, 8.09], [0.0, 5.12, 9.65], [1.74, 3.78, 10.36], [0.0, 0.27, 10.36], [0.0, 2.45, 11.12], [0.0, 6.83, 12.63], [1.74, 5.5, 13.38], [0.0, 1.98, 13.38], [0.0, 4.16, 14.14], [0.0, 1.5, 15.65], [1.74, 0.17, 16.41], [0.0, 3.69, 16.41], [0.0, 5.88, 17.16], [0.0, 3.22, 18.67], [1.74, 1.89, 19.43], [0.0, 5.41, 19.43], [0.0, 0.56, 20.18], [0.0, 4.94, 21.7], [1.74, 3.61, 22.45], [0.0, 0.09, 22.45], [0.0, 2.28, 23.21], [0.0, 6.63, 24.71], [1.74, 5.29, 25.44], [6.94, 1.82, 25.51], [0.01, 3.99, 26.3], [6.93, 1.32, 27.77], [1.66, 13.93, 28.33], [0.11, 3.51, 28.71], [-0.0, 5.67, 29.4], [6.95, 10.49, 6.63], [1.74, 9.18, 7.43], [0.0, 12.59, 7.44], [0.0, 7.8, 8.09], [0.0, 12.16, 9.65], [1.74, 10.82, 10.36], [0.0, 7.31, 10.36], [0.0, 9.49, 11.12], [0.0, 13.87, 12.63], [1.74, 12.53, 13.38], [0.0, 9.01, 13.38], [0.0, 11.2, 14.14], [0.0, 8.54, 15.65], [1.74, 7.21, 16.41], [0.0, 10.73, 16.41], [0.0, 12.92, 17.16], [0.0, 10.26, 18.67], [1.74, 8.93, 19.43], [0.0, 12.45, 19.43], [0.0, 7.6, 20.18], [0.0, 11.98, 21.7], [1.74, 10.65, 22.45], [0.0, 7.13, 22.45], [0.0, 9.31, 23.21], [6.93, 13.71, 24.72], [1.71, 12.33, 25.42], [6.95, 8.81, 25.48], [6.93, 11.0, 26.19], [6.92, 8.23, 27.73], [1.73, 6.91, 28.45], [6.82, 10.38, 28.49], [6.88, 12.6, 29.11], [3.48, 3.45, 6.63], [5.21, 2.14, 7.43], [3.48, 5.55, 7.44], [3.48, 0.76, 8.09], [3.48, 5.12, 9.65], [5.22, 3.78, 10.36], [3.48, 0.27, 10.36], [3.48, 2.45, 11.12], [3.48, 6.83, 12.63], [5.21, 5.5, 13.38], [3.48, 1.98, 13.38], [3.48, 4.16, 14.14], [3.48, 1.5, 15.65], [5.21, 0.17, 16.41], [3.48, 3.69, 16.41], [3.48, 5.88, 17.16], [3.48, 3.22, 18.67], [5.21, 1.89, 19.43], [3.48, 5.41, 19.43], [3.48, 0.56, 20.18], [3.48, 4.94, 21.7], [5.21, 3.61, 22.45], [3.48, 0.09, 22.45], [3.48, 2.28, 23.21], [3.48, 6.62, 24.7], [5.22, 5.3, 25.47], [3.45, 1.79, 25.47], [3.48, 3.98, 26.18], [3.36, 1.28, 27.72], [5.15, 13.95, 28.3], [3.24, 3.4, 28.58], [3.44, 5.55, 29.22], [3.48, 10.49, 6.63], [5.21, 9.18, 7.43], [3.48, 12.59, 7.44], [3.48, 7.8, 8.09], [3.48, 12.16, 9.65], [5.22, 10.82, 10.36], [3.48, 7.31, 10.36], [3.48, 9.49, 11.12], [3.48, 13.87, 12.63], [5.21, 12.53, 13.38], [3.48, 9.01, 13.38], [3.48, 11.2, 14.14], [3.48, 8.54, 15.65], [5.21, 7.21, 16.41], [3.48, 10.73, 16.41], [3.48, 12.92, 17.16], [3.48, 10.26, 18.67], [5.21, 8.93, 19.43], [3.48, 12.45, 19.43], [3.48, 7.6, 20.18], [3.48, 11.98, 21.7], [5.21, 10.65, 22.45], [3.48, 7.13, 22.45], [3.48, 9.31, 23.21], [3.45, 13.67, 24.7], [5.19, 12.33, 25.41], [3.46, 8.81, 25.45], [3.46, 11.01, 26.15], [3.47, 8.24, 27.69], [5.2, 6.82, 28.36], [3.52, 10.36, 28.59], [3.41, 12.63, 29.12], [5.53, 2.01, 53.9], [3.33, 13.74, 52.6], [6.86, 13.75, 52.47], [3.66, 2.01, 52.55], [1.62, 2.01, 51.02], [5.09, 2.01, 50.71], [6.94, 13.74, 49.13], [3.37, 13.74, 49.12], [6.89, 2.01, 49.09], [5.16, 2.01, 47.44], [1.68, 2.01, 47.44], [3.42, 13.74, 45.73], [6.9, 13.74, 45.73], [3.42, 2.01, 45.73], [1.68, 2.01, 44.03], [5.16, 2.01, 44.03], [6.9, 13.74, 42.32], [3.42, 13.74, 42.32], [6.9, 2.01, 42.32], [5.16, 2.01, 40.61], [1.68, 2.01, 40.61], [3.42, 13.74, 38.91], [6.9, 13.74, 38.91], [3.42, 2.01, 38.91], [1.68, 2.01, 37.2], [5.16, 2.01, 37.2], [6.91, 13.75, 35.52], [3.4, 13.77, 35.54], [6.91, 2.05, 35.47], [5.1, 2.02, 33.78], [1.77, 2.05, 33.68], [3.18, 13.82, 31.92], [6.76, 13.76, 32.26], [3.54, 1.98, 32.19], [5.03, 1.91, 30.26], [5.53, 6.71, 53.9], [3.33, 4.36, 52.6], [6.86, 4.36, 52.47], [3.66, 6.7, 52.55], [1.62, 6.7, 51.02], [5.09, 6.7, 50.71], [6.94, 4.36, 49.13], [3.37, 4.36, 49.12], [6.89, 6.7, 49.09], [5.16, 6.7, 47.44], [1.68, 6.7, 47.44], [3.42, 4.36, 45.73], [6.9, 4.36, 45.73], [3.42, 6.7, 45.73], [1.68, 6.7, 44.03], [5.16, 6.7, 44.03], [6.9, 4.36, 42.32], [3.42, 4.36, 42.32], [6.9, 6.7, 42.32], [5.16, 6.7, 40.61], [1.68, 6.7, 40.61], [3.42, 4.36, 38.91], [6.9, 4.36, 38.91], [3.42, 6.7, 38.91], [1.68, 6.7, 37.2], [5.16, 6.7, 37.2], [6.92, 4.38, 35.54], [3.41, 4.35, 35.5], [6.88, 6.69, 35.47], [5.06, 6.75, 33.74], [1.72, 6.81, 33.63], [3.36, 4.35, 31.7], [7.01, 3.98, 31.49], [3.42, 6.5, 32.36], [3.68, 7.91, 30.71], [5.53, 11.4, 53.9], [3.33, 9.05, 52.6], [6.86, 9.05, 52.47], [3.66, 11.4, 52.55], [1.62, 11.4, 51.02], [5.09, 11.4, 50.71], [6.94, 9.05, 49.13], [3.37, 9.05, 49.12], [6.89, 11.4, 49.09], [5.16, 11.4, 47.44], [1.68, 11.4, 47.44], [3.42, 9.05, 45.73], [6.9, 9.05, 45.73], [3.42, 11.4, 45.73], [1.68, 11.4, 44.03], [5.16, 11.4, 44.03], [6.9, 9.05, 42.32], [3.42, 9.05, 42.32], [6.9, 11.4, 42.32], [5.16, 11.4, 40.61], [1.68, 11.4, 40.61], [3.42, 9.05, 38.91], [6.9, 9.05, 38.91], [3.42, 11.4, 38.91], [1.68, 11.4, 37.2], [5.16, 11.4, 37.2], [6.87, 9.03, 35.54], [3.4, 9.04, 35.61], [6.87, 11.38, 35.55], [4.97, 11.34, 33.87], [1.67, 11.3, 33.83], [1.73, 11.05, 30.66], [6.77, 9.0, 32.05], [3.32, 11.58, 32.28], [5.09, 11.29, 30.78]], "largest_force_eV_per_A": 0.05}, "notes_on_the_results": {"warnings": ["Ca₃SnO's bare levels, and so the dipole, are those of its partly filled plane, and may be far from a real surface's. So may the line-up, where the crystals hardly bond.", "r²SCAN all but closes Ca₃SnO's gap, so its edges are less sure.", "In r²SCAN's narrower gaps the two crystals' bands overlap, so charge that passes between them may make the offsets too small.", "The joined cell has rearranged, moving an atom of Ca in Ca₃SnO by 3.0 Å, and another search could end elsewhere.", "The crystals have begun to react or mix, and the values include that. These atoms have lost at least half of their shortest bonds to their own crystal, and are bonded to the other: 1 Ca of Ca₃SnO (from O to S)."]}, "run_times": ["structure search with the learned potential PET-MAD and D3 (233 atoms): 438 s on 16 vCPUs (Intel Xeon).", "r²SCAN+rVV10 potentials and edges of a bulk crystal in our DFT code, 2 runs (4 to 5 atoms): 4 to 8 s each on 16 vCPUs (AMD EPYC, Intel Xeon).", "HSE06 band edges of a bulk crystal in our DFT code, 2 runs (4 to 5 atoms): 8 s each on 16 vCPUs (AMD EPYC, Intel Xeon).", "r²SCAN+rVV10 relaxation of a slab in our DFT code, 3 runs (105 to 233 atoms): 130 to 1,784 s each on 16 vCPUs (Intel Xeon).", "r²SCAN+rVV10 single point of a slab in our DFT code (233 atoms): 381 s on 60 vCPUs (Intel Xeon).", "r²SCAN+rVV10 single point of a slab in our DFT code, 2 runs (105 to 128 atoms): 117 to 143 s each on 16 vCPUs (Intel Xeon)."]}